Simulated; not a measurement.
{"series": "Ordered monolayers: R = 1H,1H,2H,2H-perfluorodecyl; bare AlN(10-10); 2.16 molecules per nm²", "what_changes": "the head", "about": "These values are gathered from the members' own records, and the series may have further members that aren't given here. A pair of members is compared in the methods that have both. The methods disagree on it if two put it in opposite orders, each by more than any stated margin, and it's otherwise too close to tell if one is within that margin. Signs are counted likewise. A percentage is null where the mean size is within the margin. Agreement between methods doesn't show that they're right.", "quantities": [{"quantity": "the energy of the equation, per molecule, in eV", "methods_and_checks": ["Plane-wave PAW DFT in VASP 6.6.1, at 0 K with no vibrations. rev-vdW-DF2 relaxed the structures, and r²SCAN+rVV10, optB88-vdW and BEEF-vdW are single points on those. These calculations missed our marks against measured monolayers, as their changes of work function are off by 69 to 87%, mostly too negative, and their energies are unchecked. A second, harder search of 55 random layers found a packing over 0.1 eV lower for 3 of them, by up to 0.3 eV (16%). It moved their changes of work function, which depend strongly on the packing, by about 0.14 eV (12%) on average, and by up to 1.6 eV."], "members": [{"member": "R–NH₂ → RNH₂*", "note": "Protons moved as it relaxed. In each cell the molecules have given 1 to the face, where by the equation they give none. The values are of the relaxed structure.", "rev-vdW-DF2": -3.31, "r²SCAN+rVV10": -3.72, "optB88-vdW": -3.86, "BEEF-vdW": -3.08}, {"member": "R–OH → RO* + H*", "rev-vdW-DF2": -3.94, "r²SCAN+rVV10": -4.4, "optB88-vdW": -4.52, "BEEF-vdW": -3.74}, {"member": "R–PO(OH)₂ → RPO₃H* + H*", "note": "Protons moved as it relaxed. In each cell the molecules have given 2 to the face, where by the equation they give 1. The values are of the relaxed structure.", "rev-vdW-DF2": -7.17, "r²SCAN+rVV10": -7.79, "optB88-vdW": -7.8, "BEEF-vdW": -6.98}, {"member": "R–SH → RS* + H*", "rev-vdW-DF2": -3.78, "r²SCAN+rVV10": -4.22, "optB88-vdW": -4.31, "BEEF-vdW": -3.49}, {"member": "R–SO₃H → RSO₃* + H*", "rev-vdW-DF2": -5.67, "r²SCAN+rVV10": -6.19, "optB88-vdW": -6.29, "BEEF-vdW": -5.5}], "agreement": {"margin": 0.1, "all methods": {"on_each_member's_sign": {"agree": 5, "disagree": 0}, "on_each_pair's_order": {"agree": 10, "disagree": 0}}, "r²SCAN+rVV10 against rev-vdW-DF2": {"on_each_member's_sign": {"agree": 5, "disagree": 0}, "on_each_pair's_order": {"agree": 10, "disagree": 0}, "mean_difference": -0.49, "mean_absolute_difference_as_percent_of_the_mean_size": 10.3, "mean_absolute_difference_in_changes_between_members_as_percent_of_their_mean_size": 5.2}, "optB88-vdW against rev-vdW-DF2": {"on_each_member's_sign": {"agree": 5, "disagree": 0}, "on_each_pair's_order": {"agree": 10, "disagree": 0}, "mean_difference": -0.582, "mean_absolute_difference_as_percent_of_the_mean_size": 12.2, "mean_absolute_difference_in_changes_between_members_as_percent_of_their_mean_size": 2.8}, "BEEF-vdW against rev-vdW-DF2": {"on_each_member's_sign": {"agree": 5, "disagree": 0}, "on_each_pair's_order": {"agree": 10, "disagree": 0}, "mean_difference": 0.216, "mean_absolute_difference_as_percent_of_the_mean_size": 4.5, "mean_absolute_difference_in_changes_between_members_as_percent_of_their_mean_size": 2.9}}}, {"quantity": "the change of work function, in eV", "methods_and_checks": ["Plane-wave PAW DFT in VASP 6.6.1, at 0 K with no vibrations. rev-vdW-DF2 relaxed the structures, and r²SCAN+rVV10, optB88-vdW and BEEF-vdW are single points on those. These calculations missed our marks against measured monolayers, as their changes of work function are off by 69 to 87%, mostly too negative, and their energies are unchecked. A second, harder search of 55 random layers found a packing over 0.1 eV lower for 3 of them, by up to 0.3 eV (16%). It moved their changes of work function, which depend strongly on the packing, by about 0.14 eV (12%) on average, and by up to 1.6 eV."], "members": [{"member": "R–NH₂ → RNH₂*", "note": "Protons moved as it relaxed. In each cell the molecules have given 1 to the face, where by the equation they give none. The values are of the relaxed structure.", "rev-vdW-DF2": -0.89, "r²SCAN+rVV10": -0.86, "optB88-vdW": -0.89, "BEEF-vdW": -0.8}, {"member": "R–OH → RO* + H*", "rev-vdW-DF2": -0.4, "r²SCAN+rVV10": -0.36, "optB88-vdW": -0.39, "BEEF-vdW": -0.32}, {"member": "R–PO(OH)₂ → RPO₃H* + H*", "note": "Protons moved as it relaxed. In each cell the molecules have given 2 to the face, where by the equation they give 1. The values are of the relaxed structure.", "rev-vdW-DF2": 1.35, "r²SCAN+rVV10": 1.45, "optB88-vdW": 1.37, "BEEF-vdW": 1.5}, {"member": "R–SH → RS* + H*", "rev-vdW-DF2": -0.63, "r²SCAN+rVV10": -0.6, "optB88-vdW": -0.62, "BEEF-vdW": -0.55}, {"member": "R–SO₃H → RSO₃* + H*", "rev-vdW-DF2": 0.21, "r²SCAN+rVV10": 0.25, "optB88-vdW": 0.21, "BEEF-vdW": 0.28}], "agreement": {"margin": 0.3, "all methods": {"on_each_member's_sign": {"agree": 4, "disagree": 0, "too_close_to_tell": 1}, "on_each_pair's_order": {"agree": 8, "disagree": 0, "too_close_to_tell": 2}}, "r²SCAN+rVV10 against rev-vdW-DF2": {"on_each_member's_sign": {"agree": 4, "disagree": 0, "too_close_to_tell": 1}, "on_each_pair's_order": {"agree": 8, "disagree": 0, "too_close_to_tell": 2}, "mean_difference": 0.048, "mean_absolute_difference_as_percent_of_the_mean_size": 6.9, "mean_absolute_difference_in_changes_between_members_as_percent_of_their_mean_size": 2.8}, "optB88-vdW against rev-vdW-DF2": {"on_each_member's_sign": {"agree": 4, "disagree": 0, "too_close_to_tell": 1}, "on_each_pair's_order": {"agree": 8, "disagree": 0, "too_close_to_tell": 2}, "mean_difference": 0.008, "mean_absolute_difference_as_percent_of_the_mean_size": 1.1, "mean_absolute_difference_in_changes_between_members_as_percent_of_their_mean_size": 0.9}, "BEEF-vdW against rev-vdW-DF2": {"on_each_member's_sign": {"agree": 4, "disagree": 0, "too_close_to_tell": 1}, "on_each_pair's_order": {"agree": 8, "disagree": 0, "too_close_to_tell": 2}, "mean_difference": 0.094, "mean_absolute_difference_as_percent_of_the_mean_size": 13.5, "mean_absolute_difference_in_changes_between_members_as_percent_of_their_mean_size": 3.2}}}]}